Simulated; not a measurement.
{"series": "Pairs of P on a site of Ge with a defect on a site of Si in SiGe ordered as zinc blende, at the charge 0", "what_changes": "the partner", "about": "These values are gathered from the members' own records, and the series may have further members that aren't given here. A pair of members is compared in the methods that have both. The methods disagree on it if two put it in opposite orders, each by more than any stated margin, and it's otherwise too close to tell if one is within that margin. Signs are counted likewise. A percentage is null where the mean size is within the margin. Agreement between methods doesn't show that they're right.", "quantities": [{"quantity": "the relaxation volume, in Å³", "methods_and_checks": ["Plane-wave PAW DFT, from supercells' stresses, with each method on its own lattice. Against measurements, and as a share of their mean size, HSE06 missed the volumes of 12 dopants in Si, Ge, GaAs and diamond by 20% on average, the pressure shifts of 16 levels in Si, Ge, GaAs and InP by 19%, and the traceless dipoles of 6 defects in Si and diamond by 26%, with every clear sign right. Most of those levels' shifts are largely the band's own. No other host was checked, and so no oxide or nitride."], "members": [{"member": "Ga on a site of Si", "HSE06": -2.4, "DD-r²SCAN": -2.5, "r²SCAN": -2.6}, {"member": "P on a site of Si", "HSE06": -1.7, "DD-r²SCAN": -1.4, "r²SCAN": -1.5}, {"member": "Sb on a site of Si", "HSE06": 8.5, "DD-r²SCAN": 9.5, "r²SCAN": 9.7}, {"member": "a vacancy of Si", "HSE06": -18.0, "DD-r²SCAN": -16.7, "r²SCAN": -16.6}], "agreement": {"margin": 0.7, "all methods": {"on_each_member's_sign": {"agree": 4, "disagree": 0}, "on_each_pair's_order": {"agree": 5, "disagree": 0, "too_close_to_tell": 1}}, "DD-r²SCAN against HSE06": {"on_each_member's_sign": {"agree": 4, "disagree": 0}, "on_each_pair's_order": {"agree": 5, "disagree": 0, "too_close_to_tell": 1}, "mean_difference": 0.625, "mean_absolute_difference_as_percent_of_the_mean_size": 8.8, "mean_absolute_difference_in_changes_between_members_as_percent_of_their_mean_size": 6.1}, "r²SCAN against HSE06": {"on_each_member's_sign": {"agree": 4, "disagree": 0}, "on_each_pair's_order": {"agree": 5, "disagree": 0, "too_close_to_tell": 1}, "mean_difference": 0.65, "mean_absolute_difference_as_percent_of_the_mean_size": 9.8, "mean_absolute_difference_in_changes_between_members_as_percent_of_their_mean_size": 7.2}}}]}